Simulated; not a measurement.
{"series": "Adsorption of SiCl4 on anatase TiO₂(001)", "what_changes": "how the surface is ended", "about": "These values are gathered from the members' own records, and the series may have further members that aren't given here. A pair of members is compared in the methods that have both. The methods disagree on it if two put it in opposite orders, each by more than any stated margin, and it's otherwise too close to tell if one is within that margin. Signs are counted likewise. A percentage is null where the mean size is within the margin. Agreement between methods doesn't show that they're right.", "quantities": [{"quantity": "adsorption energy, in eV", "methods_and_checks": ["Plane-wave PAW DFT, with one adsorbate in a periodic slab's cell. A learned potential proposed the poses, r²SCAN+rVV10 relaxed the best, and the other functionals took its lowest structure, which they relaxed again on metals and left as it was elsewhere, so another form may be lower in them. Each value is for the lowest structure found in which the adsorbate stays whole, counted from the clean slab and the free adsorbate, and is negative for binding. A member that reacted in every start, or in effect in its lowest structure, is missing. Reactions weren't searched for and no barrier was calculated, so a member with no remark on a lower product may be only metastable too. Members can also differ in their cell, as each one's coverage shows, and unlike surfaces in their slab's thickness and in how fully they're ended."], "members": [{"member": "bare anatase TiO₂(001)", "note": "0.8 per nm²; Cl bonded to the surface's Ti at 2.42 Å; counted from a metastable form of the clean slab; the search also met a lower product of a reaction, at -2.78 eV in r²SCAN+rVV10; its class is unchecked against measurements", "r²SCAN+rVV10": -1.97, "rev-vdW-DF2": -1.62, "RPBE-D3": -1.34, "HSE06-D3": -2.25, "ωB97M-V": -1.92}, {"member": "fluorinated anatase TiO₂(001), with 4.7 terminal F per nm²", "note": "0.8 per nm²; Cl bonded to the surface's Ti at 2.42 Å; its class is unchecked against measurements", "r²SCAN+rVV10": -1.03, "rev-vdW-DF2": -0.72, "RPBE-D3": -0.41, "HSE06-D3": -1.1, "ωB97M-V": -1.01}, {"member": "hydroxylated anatase TiO₂(001), with 4.7 terminal OH per nm²", "note": "0.8 per nm²; Cl bonded to the surface's Ti at 2.48 Å, hydrogen-bonded; its class is unchecked against measurements", "r²SCAN+rVV10": -0.75, "rev-vdW-DF2": -0.45, "RPBE-D3": -0.19, "HSE06-D3": -0.85, "ωB97M-V": -0.77}], "agreement": {"margin": 0.05, "all methods": {"on_each_member's_sign": {"agree": 3, "disagree": 0}, "on_each_pair's_order": {"agree": 3, "disagree": 0}}, "rev-vdW-DF2 against r²SCAN+rVV10": {"on_each_member's_sign": {"agree": 3, "disagree": 0}, "on_each_pair's_order": {"agree": 3, "disagree": 0}, "mean_difference": 0.32, "mean_absolute_difference_as_percent_of_the_mean_size": 25.6, "mean_absolute_difference_in_changes_between_members_as_percent_of_their_mean_size": 4.1}, "RPBE-D3 against r²SCAN+rVV10": {"on_each_member's_sign": {"agree": 3, "disagree": 0}, "on_each_pair's_order": {"agree": 3, "disagree": 0}, "mean_difference": 0.603, "mean_absolute_difference_as_percent_of_the_mean_size": 48.3, "mean_absolute_difference_in_changes_between_members_as_percent_of_their_mean_size": 5.7}, "HSE06-D3 against r²SCAN+rVV10": {"on_each_member's_sign": {"agree": 3, "disagree": 0}, "on_each_pair's_order": {"agree": 3, "disagree": 0}, "mean_difference": -0.15, "mean_absolute_difference_as_percent_of_the_mean_size": 12.0, "mean_absolute_difference_in_changes_between_members_as_percent_of_their_mean_size": 17.2}, "ωB97M-V against r²SCAN+rVV10": {"on_each_member's_sign": {"agree": 3, "disagree": 0}, "on_each_pair's_order": {"agree": 3, "disagree": 0}, "mean_difference": 0.0167, "mean_absolute_difference_as_percent_of_the_mean_size": 2.4, "mean_absolute_difference_in_changes_between_members_as_percent_of_their_mean_size": 5.7}}}]}